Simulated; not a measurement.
{"property": "how strain changes a point defect's energies", "host": "diamond", "formula": "C", "defect": "Hg on a site of C", "symbol": "Hg_C", "method": "Plane-wave PAW DFT, in a supercell of 256 sites with one k-point away from Γ, Gaussian smearing of 0.01 eV and no symmetry, at 0 K and without vibrations, dispersion or spin–orbit coupling. Each charge starts from its own lowest site, structure and spin, which a search of many sites, rebonded shapes and random moves had found in r²SCAN and HSE06, without strain. Other low shapes or spins were tried again here, and any that came lower was taken. HSE06 relaxed the atoms to 0.005 eV/Å without strain, and to 0.01 at each strain of the series. DD-r²SCAN and r²SCAN each moved the atoms again, without strain. Each method has its own lattice and elastic constants, and its cutoff's middle is 390 eV in HSE06, 450 eV in DD-r²SCAN and 450 eV in r²SCAN. DD-r²SCAN is a dielectric-dependent global hybrid on r²SCAN, whose 17.3% of exact exchange is the inverse of r²SCAN's optical permittivity. G₀W₀ gives only the slope of the host's gap, on r²SCAN's orbitals and lattice and among 6×6×6 k-points. Each relaxed cell was searched for lower electronic states, with an open shell's net spin held. A strained one starts from the unstrained structure and magnetic order, so another form may come lower under strain. Dipoles come from the stress less the perfect supercell's, averaged over the defect's own symmetry. Charged formation energies have Kumagai and Oba's correction, with r²SCAN's static permittivity and its slope in the strain. Their dipoles take the band edge's own slope, in place of the program's estimated offset.", "known_error": "Against measurements, and as a share of their mean size, HSE06 missed the volumes of 12 dopants in Si, Ge, GaAs and diamond by 20% on average, the pressure shifts of 16 levels in Si, Ge, GaAs and InP by 19%, and the traceless dipoles of 6 defects in Si and diamond by 26%, with every clear sign right. Most of those levels' shifts are largely the band's own. No other host was checked, and so no oxide or nitride.", "definitions": "Strain and stress are positive in tension. The conventional cell's a lies along x and its b in the plane of x and y, and tensors are listed as xx, yy, zz, yz, xz and xy. The elastic dipole is minus the formation energy's slope in the strain, with the atoms' chemical potentials fixed. The relaxation volume is that energy's slope in the pressure, where 1 Å³ is 6.24 meV/GPa. It's the crystal's change of volume at a fixed number of sites. An atom's listed neighbours are only its nearest, and may leave out bonds that are over about a tenth longer. A charged defect's values depend on where its electrons go, and have the Fermi level tied to the valence band's top unless they name the conduction band. Where a strain splits either edge, dipoles and slopes take its mean, while the series takes the highest valence state and the lowest conduction one. Under biaxial strain the crystal is a film on the named plane with a free face, and under uniaxial stress a bar along the named direction with free sides, both by linear elasticity. Slopes are for the printed orientation under each equivalent plane or direction. The series takes at each sign the one that lowers the energy most, as if the defect could turn. Each charge is oriented and turned by itself, so the difference of two charges' printed slopes needn't be a level's.", "notes": ["At the charge 0: Another spin lay close in the search, so the spin is uncertain.", "By the search it can also take the charge -2, at which it wasn't strained.", "At a biaxial strain of +1% in HSE06, the charge -1 may have changed its form, as its energy is 21 meV lower than the stresses account for."], "host_crystal": {"space_group": "Fd-3m", "a_b_c_Å": {"HSE06": [3.545, 3.545, 3.545], "DD-r²SCAN": [3.546, 3.546, 3.546], "r²SCAN": [3.56, 3.56, 3.56]}, "volume_per_atom_Å3": {"HSE06": 5.57, "DD-r²SCAN": 5.57, "r²SCAN": 5.64}, "bulk_modulus_GPa": {"HSE06": 471, "DD-r²SCAN": 471, "r²SCAN": 451}, "elastic_constants_in_HSE06_GPa": {"C11": 1138, "C12": 137, "C44": 609}, "band_gap_eV": {"HSE06": 5.33, "DD-r²SCAN": 5.62, "r²SCAN": 4.36}, "gap_under_pressure_meV_per_GPa": {"HSE06": 5.3, "DD-r²SCAN": 5.4, "r²SCAN": 5.1, "G₀W₀": 6.2}, "dipole_to_add_per_unit_charge_for_the_conduction_band_in_HSE06_eV": [2.5, 2.5, 2.5, 0.0, 0.0, 0.0]}, "states": [{"charge": 1, "net_spin_μB": 3, "structure_in_HSE06": {"point_group_within_0.04_Å": "-43m", "in_words": "One Hg has 4 C at 1.93 Å, and lies on a site of C, which in the perfect crystal has 4 neighbours at a mean 1.53 Å. The host's other largest moves are C by 0.40 Å, C by 0.40 Å, C by 0.40 Å and C by 0.40 Å. The largest moments, in μB, are 0.54 on Hg, 0.30 on C, 0.30 on C and 0.30 on C.", "nearest_atoms_Å": ["Hg 0.00 0.00 0.00", "C 1.11 -1.11 -1.11", "C -1.11 1.11 -1.11", "C -1.11 -1.11 1.11", "C 1.11 1.11 1.11"]}, "Bader_charges_and_volumes_in_HSE06": "Hg +0.69 e and 12.1 Å³", "elastic_dipole_eV": {"HSE06": [47.4, 47.4, 47.4, 0.0, 0.0, 0.0], "DD-r²SCAN": [48.2, 48.2, 48.2, 0.0, 0.0, 0.0], "r²SCAN": [47.1, 47.1, 47.1, 0.0, 0.0, 0.0]}, "relaxation_volume_Å3": {"HSE06": 16.1, "DD-r²SCAN": 16.4, "r²SCAN": 16.7}, "relaxation_volume_with_the_Fermi_level_at_the_conduction_band_Å3": {"HSE06": 17.0, "DD-r²SCAN": 17.3, "r²SCAN": 17.6}, "slopes_of_the_formation_energy": {"meV_per_%_of_biaxial_strain": {"(0 0 1), (0 1 0), (1 0 0)": {"HSE06": -834, "DD-r²SCAN": -857, "r²SCAN": -841}}, "meV_per_%_of_strain_under_uniaxial_stress": {"[1 1 0], [1 -1 0], [1 0 -1], [0 1 1], [1 0 1], [0 1 -1]": {"HSE06": -413, "DD-r²SCAN": -424, "r²SCAN": -415}}}}, {"charge": 0, "net_spin_μB": 2, "structure_in_HSE06": {"point_group_within_0.04_Å": "mm2", "in_words": "One Hg has 4 C at 1.90 to 1.94 Å, and lies on a site of C, which in the perfect crystal has 4 neighbours at a mean 1.53 Å. The host's other largest moves are C by 0.41 Å, C by 0.40 Å, C by 0.37 Å and C by 0.37 Å. The largest moments, in μB, are 0.39 on Hg, 0.30 on C, 0.30 on C and 0.10 on C.", "nearest_atoms_Å": ["Hg 0.00 0.00 0.00", "C -1.01 -1.14 1.14", "C -1.01 1.14 -1.14", "C 1.17 1.10 1.09", "C 1.17 -1.10 -1.10"]}, "Bader_charges_and_volumes_in_HSE06": "Hg +0.62 e and 12.2 Å³", "elastic_dipole_eV": {"HSE06": [43.6, 51.0, 51.0, -7.9, 0.0, 0.0], "DD-r²SCAN": [44.2, 51.9, 51.9, -8.1, 0.0, 0.0], "r²SCAN": [43.3, 50.6, 50.6, -7.7, 0.0, 0.0]}, "relaxation_volume_Å3": {"HSE06": 16.5, "DD-r²SCAN": 16.8, "r²SCAN": 17.1}, "slopes_of_the_formation_energy": {"meV_per_%_of_biaxial_strain": {"(0 0 1), (0 1 0)": {"HSE06": -823, "DD-r²SCAN": -846, "r²SCAN": -830}, "(1 0 0)": {"HSE06": -914, "DD-r²SCAN": -939, "r²SCAN": -918}}, "meV_per_%_of_strain_under_uniaxial_stress": {"[1 1 0], [1 -1 0], [1 0 -1], [1 0 1]": {"HSE06": -407, "DD-r²SCAN": -419, "r²SCAN": -409}, "[0 1 1]": {"HSE06": -373, "DD-r²SCAN": -383, "r²SCAN": -375}, "[0 1 -1]": {"HSE06": -533, "DD-r²SCAN": -547, "r²SCAN": -531}}}}, {"charge": -1, "net_spin_μB": 1, "structure_in_HSE06": {"point_group_within_0.04_Å": "3m", "in_words": "One Hg has 4 C at 1.91 to 1.95 Å, and lies on a site of C, which in the perfect crystal has 4 neighbours at a mean 1.53 Å. The host's other largest moves are C by 0.40 Å, C by 0.40 Å, C by 0.40 Å and C by 0.36 Å. The largest moments, in μB, are 0.30 on C and 0.21 on Hg.", "nearest_atoms_Å": ["Hg 0.00 0.00 0.00", "C 1.07 -1.17 -1.07", "C -1.17 1.07 -1.07", "C 1.07 1.07 1.17", "C -1.12 -1.12 1.12"]}, "Bader_charges_and_volumes_in_HSE06": "Hg +0.55 e and 12.3 Å³", "elastic_dipole_eV": {"HSE06": [49.9, 49.9, 49.9, 4.7, 4.7, -4.7], "DD-r²SCAN": [50.8, 50.8, 50.8, 4.8, 4.8, -4.8], "r²SCAN": [49.5, 49.5, 49.5, 4.6, 4.6, -4.6]}, "relaxation_volume_Å3": {"HSE06": 17.0, "DD-r²SCAN": 17.3, "r²SCAN": 17.6}, "relaxation_volume_with_the_Fermi_level_at_the_conduction_band_Å3": {"HSE06": 16.1, "DD-r²SCAN": 16.4, "r²SCAN": 16.8}, "slopes_of_the_formation_energy": {"meV_per_%_of_biaxial_strain": {"(0 0 1), (0 1 0), (1 0 0)": {"HSE06": -879, "DD-r²SCAN": -903, "r²SCAN": -884}}, "meV_per_%_of_strain_under_uniaxial_stress": {"[1 1 0], [1 0 -1], [0 1 -1]": {"HSE06": -387, "DD-r²SCAN": -399, "r²SCAN": -390}, "[1 -1 0], [0 1 1], [1 0 1]": {"HSE06": -482, "DD-r²SCAN": -496, "r²SCAN": -482}}}}], "levels": [{"transition": "(+1/0)", "above_the_valence_band_eV": {"HSE06": 1.71, "DD-r²SCAN": 1.92, "r²SCAN": 1.31}, "growth_of_its_distance_from_the_valence_band_meV_per_GPa": {"HSE06": 2, "DD-r²SCAN": 2, "r²SCAN": 2}, "growth_of_its_distance_from_the_conduction_band_meV_per_GPa": {"HSE06": 3, "DD-r²SCAN": 3, "r²SCAN": 3}}, {"transition": "(0/-1)", "above_the_valence_band_eV": {"HSE06": 2.76, "DD-r²SCAN": 2.95, "r²SCAN": 2.35}, "growth_of_its_distance_from_the_valence_band_meV_per_GPa": {"HSE06": 3, "DD-r²SCAN": 3, "r²SCAN": 3}, "growth_of_its_distance_from_the_conduction_band_meV_per_GPa": {"HSE06": 2, "DD-r²SCAN": 2, "r²SCAN": 2}}], "agreement_of_the_methods": "Each of the defect's volumes and slopes has 3 methods. Of the 15 that aren't close to zero, they agree on every sign, and their range is a median 3% of the largest size. They agree on the order of the charges' volumes.", "series_in_HSE06": {"hydrostatic_pressure": {"volume_change_%": [-1.5, 0.0, 1.5], "pressure_GPa": [7.27, 0.0, -6.85], "band_gap_eV": [5.365, 5.327, 5.29], "charge_+1": {"change_in_formation_energy_meV": [720, 0, -702], "the_same_at_the_conduction_band_meV": [759, 0, -739], "mean_distance_from_Hg_to_its_4_nearest_C_Å": [1.922, 1.93, 1.938]}, "charge_0": {"change_in_formation_energy_meV": [737, 0, -718], "mean_distance_from_Hg_to_its_4_nearest_C_Å": [1.914, 1.922, 1.929]}, "charge_-1": {"change_in_formation_energy_meV": [759, 0, -740], "mean_distance_from_Hg_to_its_4_nearest_C_Å": [1.913, 1.921, 1.928]}, "(+1/0)_above_the_valence_band_eV": [1.723, 1.707, 1.69], "(0/-1)_above_the_valence_band_eV": [2.782, 2.761, 2.739]}, "biaxial_strain_on_(0 0 1)_unless_another_is_named": {"strain_%": [-2.0, -1.0, 0.0, 1.0, 2.0], "stress_GPa": [-26.75, -12.89, 0.0, 11.97, 23.08], "volume_change_per_unit_strain": 1.76, "band_gap_eV": [5.068, 5.2, 5.327, 4.951, 4.59], "rise_of_the_valence_top_beyond_its_mean_slope_meV": [146, 69, 0, 130, 254], "what_spin–orbit_coupling_would_add_to_that_rise_meV": [0, 0, 0, -5, -5], "charge_+1": {"change_in_formation_energy_meV": [1837, 909, 0, -699, -1392], "the_same_at_the_conduction_band_meV": [1578, 782, 0, -1075, -2129], "mean_distance_from_Hg_to_its_4_nearest_C_Å": [1.912, 1.921, 1.93, 1.939, 1.949]}, "charge_0": {"plane": ["(0 0 1)", "(0 0 1)", null, "(1 0 0)", "(1 0 0)"], "change_in_formation_energy_meV": [1556, 798, 0, -906, -1796], "mean_distance_from_Hg_to_its_4_nearest_C_Å": [1.902, 1.912, 1.922, 1.93, 1.939]}, "charge_-1": {"change_in_formation_energy_meV": [1550, 780, 0, -1075, -2159], "mean_distance_from_Hg_to_its_4_nearest_C_Å": [1.903, 1.911, 1.921, 1.926, 1.934]}, "(+1/0)_above_the_valence_band_eV": [1.426, 1.595, 1.707, 1.499, 1.302], "(0/-1)_above_the_valence_band_eV": [2.754, 2.742, 2.761, 2.592, 2.398]}, "uniaxial_stress_along_[1 1 0]_unless_another_is_named": {"strain_%": [-1.0, 0.0, 1.0], "stress_GPa": [-12.67, 0.0, 11.93], "volume_change_per_unit_strain": 0.87, "band_gap_eV": [5.246, 5.327, 5.129], "rise_of_the_valence_top_beyond_its_mean_slope_meV": [52, 0, 63], "what_spin–orbit_coupling_would_add_to_that_rise_meV": [-4, 0, -4], "charge_+1": {"change_in_formation_energy_meV": [465, 0, -350], "the_same_at_the_conduction_band_meV": [384, 0, -548], "mean_distance_from_Hg_to_its_4_nearest_C_Å": [1.925, 1.93, 1.934]}, "charge_0": {"direction": ["[0 1 1]", null, "[0 1 -1]"], "change_in_formation_energy_meV": [371, 0, -530], "mean_distance_from_Hg_to_its_4_nearest_C_Å": [1.917, 1.922, 1.926]}, "charge_-1": {"direction": ["[1 1 0]", null, "[1 -1 0]"], "change_in_formation_energy_meV": [303, 0, -544], "mean_distance_from_Hg_to_its_4_nearest_C_Å": [1.916, 1.921, 1.925]}, "(+1/0)_above_the_valence_band_eV": [1.613, 1.707, 1.526], "(0/-1)_above_the_valence_band_eV": [2.693, 2.761, 2.746]}}, "run_times": ["HSE06 relaxation and search for lower states of the perfect supercell, in the DFT code (256 atoms): 571 s on 8 vCPUs (AMD EPYC).", "HSE06 relaxation and search for lower states, in the DFT code, 4 runs (256 atoms): 32 to 47 s each on one H100.", "HSE06 relaxations and searches for lower states under strain of the perfect supercell, in the DFT code, 5 runs (256 atoms): 35 to 60 s each on one H200.", "HSE06 relaxations and searches for lower states under strain of the perfect supercell, in the DFT code, 2 runs (256 atoms): 37 to 60 s each on one H100.", "HSE06 relaxations and searches for lower states under strain, in the DFT code, 3 runs (256 atoms): 122 to 183 s each on one H100.", "r²SCAN relaxation and search for lower states of the perfect supercell, in the DFT code (256 atoms): 114 s on 8 vCPUs (AMD EPYC).", "r²SCAN relaxation, in the DFT code, 2 runs (256 atoms): 122 to 176 s each on 8 vCPUs (Intel Xeon).", "HSE06 relaxation, in the DFT code, 2 runs (256 atoms): 17 to 21 s each on one H100.", "DD-r²SCAN relaxation and search for lower states of the perfect supercell, in the DFT code (256 atoms): 37 s on one H200.", "DD-r²SCAN relaxation and search for lower states, in the DFT code, 3 runs (256 atoms): 38 to 41 s each on one H100.", "r²SCAN relaxation and search for lower states, in the DFT code, 3 runs (256 atoms): 261 to 518 s each on 8 vCPUs (Intel Xeon)."]}